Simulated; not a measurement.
{"subject": "Segregation of Si to the Σ7 (111) twist boundary of Cu (fcc)", "series": ["Guests at the Σ7 (111) twist boundary of Cu (fcc), in which the guest changes", "Si at the grain boundaries of Cu (fcc), in which the boundary changes", "Si at the Σ7 (111) twist boundary of fcc metals, in which the host changes"], "method": "Plane-wave PAW r²SCAN, at a cutoff of 450 eV, with no spin–orbit coupling, zero-point energy or entropy. The periodic cell has 273 sites and one guest for every 1.16 nm² of the boundary, 11.6 Å from its images. Its size is fixed, and its second boundary, whose atoms are held, is 14.6 Å away. The learned potential PET-MAD proposed forms at the boundary from 104 starts. r²SCAN relaxed 16 of those forms, mostly the likeliest to be lowest. The perfect crystal, in a cell of 108 sites, was searched likewise. The starts had the guest both on sites and in holes, and an atom that it replaces goes to the perfect crystal. The boundary has more symmetry than the whole cell, so some of the forms that were relaxed may be near copies. Only the lowest of any that match is listed. A guest beside a vacancy wasn't tried, and a large one may lie lower there. Relaxations ran to 0.015 eV/Å, looser than the program's default, on 4 k-points with a Gaussian smearing of 0.25 eV. Each energy is a single point on 20 k-points, at a smearing of 0.15 eV, with a search for lower electronic states, extrapolated to no smearing. In those the program solves a few k-points and interpolates to the rest, which isn't its default, and the search's trials take a coarser mesh. The other cells' meshes are about as dense. The other methods are such single points on r²SCAN's lowest structures, scaled to their own volume of Cu: PBEsol (360 eV, lengths × 0.9964) and RPBE (360 eV, lengths × 1.0269). Neighbours are an element's atoms up to 1.25 times as far as its nearest. A segregation energy is a form's energy less that of the guest's lowest form in the perfect crystal, so a negative one means that the boundary binds it. Whether the guest would dissolve or precipitate isn't tested.", "known_errors": "In our tests on 14 cases in metals, twice the area moved the lowest segregation energy by 0.04 eV on average (6% of the mean size, and at most 0.20 eV), and the change in the work of separation by 0.05 eV on average (5% of the mean size, and at most 0.39 eV). Harder searches on other potentials found a form over 0.05 eV lower, in the bulk or at the boundary, in none of 40 random cases, and on the faces in 1 of 40.", "lab_check": "This sort missed its lab check, of segregation energies in metals. Differences between guests' enthalpies in one metal were off by 0.43 eV, or 139% of their measured size. The median of three of our higher-energy boundaries stood for a polycrystal. Ours is the lowest site's energy at 0 K, while a measurement is made hot, and averages over many sites.", "clean_boundary": {"method": "r²SCAN", "crystal": "fcc", "sigma": 7, "disorientation_deg": 38.21, "energy_J_m2": 0.41, "excess_volume_A": 0.11, "work_of_separation_J_m2": 2.73, "roomiest_hole_radius_A": 1.83, "roomiest_hole_radius_in_the_bulk_A": 1.79, "repeat_in_coincidence_cells": 1, "found_by": "A search of 3,445 trials on interatomic potentials, ranked by the learned PET-MAD, varied the grains' slide, the boundary's number of atoms and its repeat, at the crystal's composition. r²SCAN relaxed the lowest candidates, and this is the lowest of those that ended soundly, or the simplest that ties with it. Another form lies within 3% of its energy."}, "in_the_perfect_crystal": [{"form": "in place of Cu", "r²SCAN": {"site_without_the_guest": {"neighbours": "12 Cu at a mean 2.53 Å", "Voronoi_volume_A3": 11.4}, "guest_to_neighbours_A": {"Cu": [2.52, 2.52, 2.52, 2.52, 2.52, 2.52, 2.52, 2.52, 2.52, 2.52, 2.52, 2.52]}, "guest_Voronoi_volume_A3": 11.3, "largest_move_of_the_host_A": 0.02, "guest_Bader_charge_e": 0.1}}], "at_the_boundary": [{"form": "in place of Cu, 1.1 Å from the plane", "r²SCAN": {"site_without_the_guest": {"neighbours": "12 Cu at a mean 2.55 Å", "Voronoi_volume_A3": 11.7}, "guest_to_neighbours_A": {"Cu": [2.43, 2.44, 2.48, 2.48, 2.48, 2.52, 2.53, 2.54, 2.56, 2.56, 2.57, 2.9]}, "guest_Voronoi_volume_A3": 11.5, "largest_move_of_the_host_A": 0.06, "guest_Bader_charge_e": 0.1, "segregation_energy_eV": -0.12}}, {"form": "in place of Cu, 1.0 Å from the plane", "r²SCAN": {"site_without_the_guest": {"neighbours": "12 Cu at a mean 2.54 Å", "Voronoi_volume_A3": 11.5}, "guest_to_neighbours_A": {"Cu": [2.45, 2.47, 2.48, 2.48, 2.55, 2.55, 2.56, 2.56, 2.56, 2.56, 2.56, 2.57]}, "guest_Voronoi_volume_A3": 11.4, "largest_move_of_the_host_A": 0.04, "guest_Bader_charge_e": 0.08, "segregation_energy_eV": -0.12}}, {"form": "in place of Cu, 1.1 Å from the plane", "r²SCAN": {"site_without_the_guest": {"neighbours": "12 Cu at a mean 2.55 Å", "Voronoi_volume_A3": 11.7}, "guest_to_neighbours_A": {"Cu": [2.43, 2.44, 2.47, 2.47, 2.48, 2.53, 2.53, 2.53, 2.56, 2.57, 2.57, 2.95]}, "guest_Voronoi_volume_A3": 11.5, "largest_move_of_the_host_A": 0.06, "guest_Bader_charge_e": 0.1, "segregation_energy_eV": -0.12}}, {"form": "in place of Cu, 1.1 Å from the plane", "r²SCAN": {"site_without_the_guest": {"neighbours": "12 Cu at a mean 2.56 Å", "Voronoi_volume_A3": 11.7}, "guest_to_neighbours_A": {"Cu": [2.41, 2.44, 2.45, 2.48, 2.51, 2.52, 2.52, 2.53, 2.56, 2.56, 2.59]}, "guest_Voronoi_volume_A3": 11.5, "largest_move_of_the_host_A": 0.06, "guest_Bader_charge_e": 0.11, "segregation_energy_eV": -0.12}}, {"form": "in place of Cu, 1.1 Å from the plane (the roomiest site)", "r²SCAN": {"site_without_the_guest": {"neighbours": "10 Cu at a mean 2.51 Å", "Voronoi_volume_A3": 11.9}, "guest_to_neighbours_A": {"Cu": [2.32, 2.42, 2.43, 2.46, 2.47, 2.49, 2.52, 2.53, 2.55, 2.57]}, "guest_Voronoi_volume_A3": 11.5, "largest_move_of_the_host_A": 0.11, "guest_Bader_charge_e": 0.15, "segregation_energy_eV": -0.07}}, {"form": "in place of Cu, 3.1 Å from the plane (the tightest site)", "r²SCAN": {"site_without_the_guest": {"neighbours": "12 Cu at a mean 2.53 Å", "Voronoi_volume_A3": 11.4}, "guest_to_neighbours_A": {"Cu": [2.51, 2.51, 2.51, 2.51, 2.52, 2.52, 2.52, 2.52, 2.52, 2.52, 2.53, 2.53]}, "guest_Voronoi_volume_A3": 11.3, "largest_move_of_the_host_A": 0.05, "guest_Bader_charge_e": 0.1, "segregation_energy_eV": -0.01}}], "lowest_form": {"segregation_energy_eV": {"r²SCAN": -0.12, "PBEsol": -0.12, "RPBE": -0.09}, "agreement": "The methods agree on the sign. In r²SCAN, PBEsol and RPBE the boundary binds the guest. They span 0.03 eV, or 25% of the largest."}, "cohesion": {"method": "The cell is parted at the weakest cut that was found for the clean boundary (others may be as weak) by 13 Å of vacuum, with a dipole correction, and relaxed. The change in the work of separation is the guest's energy on the faces less that in its lowest form at the boundary (Rice and Wang's measure), so a positive one strengthens it and a negative one embrittles it. This is ideal brittle parting, with no plasticity, and it matters only as far as the guest gathers there. r²SCAN relaxed 2 of the potential's forms on the faces.", "lab_check": "This sort passed its lab check, of the sign of a guest's effect on cohesion in metals. Most of those measurements are loose, and the size of the change is unchecked.", "with_the_guest_in_its_lowest_form_on_or_just_under_either_face": {"form": "in place of Cu, in the outermost plane of a face", "r²SCAN": {"site_without_the_guest": {"neighbours": "9 Cu at a mean 2.52 Å"}, "guest_to_neighbours_A": {"Cu": [2.49, 2.49, 2.5, 2.5, 2.5, 2.5, 2.53, 2.53, 2.54]}, "largest_move_of_the_host_A": 0.07, "guest_Bader_charge_e": 0.0, "change_in_work_function_eV": -0.01, "segregation_energy_eV": -0.47}, "change_in_work_of_separation_eV_per_guest": {"r²SCAN": -0.35, "PBEsol": -0.29, "RPBE": -0.23}, "at_this_coverage": {"r²SCAN": {"J_m2": -0.05, "percent_of_the_clean_work": -1.8}}, "agreement": "The methods agree on the sign. In r²SCAN, PBEsol and RPBE it lowers the work of separation of the boundary. They span 0.12 eV, or 34% of the largest."}, "with_the_guest_left_where_that_cut_finds_it": "the same form"}, "structure": {"about": "The lowest form at the boundary, relaxed in r²SCAN, in Å, from the guest outwards. The boundary is normal to z.", "cell": [[10.034, 5.793, 0.0], [-10.034, 5.793, 0.0], [0.919, 1.847, 27.057]], "atoms": "Si 0.00 0.00 0.00; Cu 1.82 1.61 -0.03; Cu -0.02 1.25 2.10; Cu 0.43 -2.44 0.00; Cu -1.89 -1.60 0.00; Cu -0.51 -1.23 2.09; Cu -0.49 -1.35 -2.07; Cu 1.42 0.28 -2.08; Cu -0.95 1.13 -2.06; Cu -2.39 0.89 -0.06; Cu -0.50 2.51 0.02; Cu 2.43 -0.85 -0.04; Cu 1.85 -0.37 2.20; Cu -2.46 0.37 2.24; Cu 1.90 -2.21 -2.08; Cu -2.89 -0.53 -2.10; Cu 0.94 2.81 -2.07; Cu 2.42 2.12 2.19; Cu 1.43 -2.94 2.15; Cu -1.92 2.88 2.16; Cu -2.95 -2.06 2.14; Cu 0.40 3.72 2.14; Cu -0.97 0.14 4.22; Cu -4.26 -0.86 -0.04; Cu 2.86 -3.28 0.03; Cu -0.03 -3.83 -2.09; Cu -2.41 -3.00 -2.06; Cu 4.28 0.91 -0.06; Cu 3.31 1.96 -2.09; Cu 0.94 -1.08 -4.14; Cu -0.94 -3.68 2.19; Cu 3.82 -0.52 -2.09; Cu 0.47 1.41 -4.13; Cu -1.44 -0.24 -4.14; Cu -1.46 3.60 -2.07; Cu -3.37 1.96 -2.09; Cu -1.49 -4.16 -0.04; Cu 1.44 4.19 0.01; Cu -2.93 3.33 0.01; Cu 1.40 0.99 4.23; Cu 0.91 -1.52 4.21; Cu 3.74 -2.07 2.14; Cu 4.26 0.36 2.22; Cu 0.94 -4.87 -0.06; Cu -0.51 2.62 4.22; Cu 3.74 3.32 0.01; Cu -1.48 -2.32 4.21; Cu -0.91 4.95 -0.04; Cu -0.97 -2.72 -4.14; Cu -3.84 -3.28 0.03; Cu 4.79 -1.61 0.01; Cu 2.85 0.58 -4.14; Cu -1.92 2.23 -4.13; Cu -4.83 1.61 -0.04; Cu -4.29 2.12 2.19; Cu -4.87 -0.36 2.18; Cu 3.30 -0.69 4.25; Cu -2.90 1.80 4.25; Cu -3.40 -0.69 4.25; Cu 4.29 -3.00 -2.06; Cu 3.33 -1.90 -4.14; Cu 1.42 -3.56 -4.14; Cu -3.36 -1.90 -4.14; Cu -4.80 -2.20 -2.06; Cu -5.27 0.29 -2.08; Cu 2.37 3.07 -4.14; Cu -3.84 0.58 -4.15; Cu -0.02 3.89 -4.14; Cu 0.47 5.28 -2.08; Cu 1.87 3.47 4.22; Cu 0.45 -4.00 4.24; Cu 3.79 1.79 4.24; Cu 4.77 2.87 2.15; Cu 2.83 -3.17 4.23; Cu 5.74 1.13 -2.07; Cu -0.01 0.03 -6.20; Cu 0.45 -0.13 6.29; Cu -2.43 4.28 4.22; Cu -3.86 -3.17 4.23; Cu -0.05 5.10 4.24; Cu -1.46 1.52 6.29; Cu 6.17 -1.24 2.12; Cu -1.94 -0.96 6.29; Cu 6.20 -1.35 -2.07; Cu -2.88 -4.38 -4.14; Cu -0.49 -5.21 -4.15; Cu 0.47 -2.45 -6.20; Cu -6.69 0.00 0.01; Cu 5.25 -0.24 -4.14; Cu 2.38 -0.79 -6.20; Cu -1.92 -1.62 -6.20; Cu 4.77 2.23 -4.14; Cu 6.70 0.00 0.01; Cu 1.90 1.69 -6.20; Cu -2.40 0.86 -6.20; Cu -0.49 2.51 -6.20; Cu -4.32 3.07 -4.14; Cu 0.92 2.36 6.29; Cu -0.04 -2.61 6.29; Cu -5.29 0.99 4.24; Cu 2.83 0.70 6.30; Cu 2.35 -1.79 6.29; Cu 5.21 -2.32 4.22; Cu 5.71 0.14 4.23; Cu 6.67 1.26 2.14; Cu -6.71 1.26 2.14; Cu -5.75 -1.08 -4.14; Cu -5.78 -1.52 4.21; Cu -3.86 0.70 6.30; Cu -1.00 4.00 6.29; Cu -2.42 -3.43 6.29; Cu -1.44 -4.10 -6.20; Cu 2.86 -3.28 -6.20; Cu 4.29 0.86 -6.20; Cu -7.18 -1.35 -2.07; Cu -4.31 -0.79 -6.20; Cu -6.22 1.41 -4.13; Cu -2.88 3.34 -6.20; Cu 1.42 4.17 -6.20; Cu -7.20 -1.24 2.12; Cu 3.31 3.18 6.29; Cu -3.38 3.18 6.29; Cu 1.88 -4.27 6.30; Cu -4.34 -1.79 6.30; Cu 4.74 -0.96 6.29; Cu 0.94 -4.93 -6.21; Cu 4.77 -1.62 -6.20; Cu -3.83 -3.28 -6.20; Cu -7.64 1.13 -2.07; Cu -4.79 1.69 -6.20; Cu 1.40 4.84 6.29; Cu 5.22 1.52 6.30; Cu 8.11 0.29 -2.08; Cu 1.42 0.32 -8.26; Cu -0.49 -1.34 -8.27; Cu -0.97 1.14 -8.27; Cu -0.04 1.25 8.36; Cu -0.51 -1.23 8.36; Cu 1.88 -0.41 8.36; Cu -2.43 0.42 8.36; Cu 7.63 -1.08 -4.14; Cu -7.67 0.14 4.22; Cu 1.91 -2.17 -8.27; Cu -2.88 -0.51 -8.27; Cu 0.95 2.80 -8.27; Cu 8.51 -0.36 2.19; Cu -5.77 2.36 6.29; Cu -6.24 -0.13 6.29; Cu 2.35 2.08 8.35; Cu 1.39 -2.89 8.36; Cu -1.95 2.90 8.36; Cu -2.90 -2.06 8.36; Cu -0.01 -3.82 -8.27; Cu 6.68 0.03 -6.20; Cu -2.40 -2.99 -8.27; Cu 3.81 -0.51 -8.27; Cu -6.22 -2.45 -6.20; Cu -6.70 0.03 -6.20; Cu -8.13 -0.24 -4.14; Cu 3.33 1.98 -8.27; Cu -3.35 1.97 -8.27; Cu -1.44 3.62 -8.27; Cu 0.44 3.73 8.36; Cu 8.09 0.99 4.24; Cu -0.99 -3.72 8.35; Cu 4.26 0.42 8.36; Cu -9.13 0.35 2.21; Cu 3.78 -2.06 8.36; Cu 7.14 -0.13 6.29; Cu -4.34 2.08 8.35; Cu -4.81 -0.41 8.36; Cu 2.38 -4.65 -8.26; Cu 4.29 -2.99 -8.27; Cu -4.78 -2.17 -8.27; Cu -5.27 0.32 -8.26; Cu 2.83 4.56 8.36; Cu 4.74 2.90 8.36; Cu 5.72 1.14 -8.26; Cu 0.96 -1.06 -10.32; Cu 6.20 -1.34 -8.27; Cu 0.46 1.42 -10.32; Cu -1.46 -0.23 -10.34; Cu 6.18 -1.23 8.36; Cu -0.99 0.15 10.43; Cu 1.39 0.98 10.41; Cu 0.93 -1.50 10.44; Cu 2.85 0.61 -10.32; Cu -0.96 -2.70 -10.34; Cu -1.92 2.25 -10.33; Cu 6.65 1.25 8.36; Cu -1.46 -2.33 10.41; Cu -0.53 2.63 10.43; Cu -6.73 1.25 8.36; Cu -2.91 1.79 10.42; Cu 3.32 -0.69 10.43; Cu -3.37 -0.69 10.43; Cu 9.07 -0.79 -6.20; Cu 1.42 -3.54 -10.33; Cu -3.84 0.61 -10.32; Cu -7.18 -1.34 -8.27; Cu 3.34 -1.90 -10.34; Cu -3.35 -1.90 -10.34; Cu 0.00 3.90 -10.34; Cu 2.39 3.09 -10.34; Cu 1.89 3.47 10.41; Cu 0.44 -4.00 10.42; Cu 3.78 1.79 10.42; Cu 2.81 -3.16 10.43; Cu 9.52 0.70 6.30; Cu -2.42 4.30 10.44; Cu -0.49 -5.18 -10.32; Cu -2.89 -4.37 -10.32; Cu 8.11 0.32 -8.26; Cu 5.23 -0.23 -10.33; Cu -0.03 5.10 10.43; Cu -5.30 0.98 10.41; Cu -5.73 -1.06 -10.32; Cu 5.70 0.15 10.42; Cu -4.80 3.47 10.41; Cu 8.57 -0.41 8.36; Cu -5.76 -1.50 10.44; Cu -5.27 -3.54 -10.33; Cu 5.73 -2.70 -10.34; Cu -6.23 1.42 -10.32; Cu -0.01 -0.01 -12.34; Cu -9.12 0.42 8.36; Cu 6.16 2.63 10.43; Cu 0.42 -0.10 12.50; Cu 2.43 -0.73 -12.36; Cu 1.84 1.74 -12.36; Cu -9.57 -0.51 -8.27; Cu 0.51 -2.44 -12.41; Cu -0.51 2.51 -12.41; Cu -2.42 0.90 -12.42; Cu -1.92 -1.61 -12.44; Cu -1.48 1.51 12.51; Cu -1.90 -0.95 12.51; Cu 0.93 2.42 12.44; Cu 0.02 -2.66 12.46; Cu 2.77 0.66 12.46; Cu 2.36 -1.78 12.53; Cu 7.65 -1.06 -10.32; Cu -7.68 0.15 10.42; Cu -3.91 0.66 12.46; Cu -1.51 -4.05 -12.36; Cu -4.26 -0.73 -12.36; Cu 2.83 -3.29 -12.41; Cu 4.27 0.90 -12.42; Cu -8.15 -0.23 -10.34; Cu -2.83 3.36 -12.41; Cu -0.99 4.02 12.53; Cu 8.08 0.98 10.41; Cu -3.33 3.13 12.46; Cu 3.36 3.13 12.46; Cu -4.33 -1.78 12.53; Cu 0.93 -4.89 -12.42; Cu -4.85 1.74 -12.36; Cu -3.86 -3.29 -12.41; Cu 4.77 -1.61 -12.44; Cu 4.79 -0.95 12.51; Cu 1.45 4.84 12.51; Cu 5.21 1.51 12.51; Cu -5.76 2.42 12.44; Cu -6.27 -0.10 12.50; Cu 6.68 -0.01 -12.34; Cu -6.70 -0.01 -12.34; Cu -6.18 -2.44 -12.41; Cu 7.11 -0.10 12.50; Cu 7.62 2.42 12.44; Cu -8.17 1.51 12.51; Cu -8.61 -1.61 -12.44; Cu 9.12 -0.73 -12.36; Cu 9.46 0.66 12.46"}, "run_times": ["relaxations with the learned potential PET-MAD, which propose the guest's sites, 3 runs (108 to 273 atoms): 118 to 842 s each on 16 vCPUs (AMD EPYC, Intel Xeon).", "r²SCAN relaxation, 4 runs (108 to 109 atoms): 94 to 186 s each on 8 vCPUs (AMD EPYC).", "r²SCAN single point, with a search for lower electronic states, in the DFT code, 2 runs (108 atoms): 354 to 399 s each on 16 vCPUs (AMD EPYC).", "PBEsol stresses of the perfect crystal, for its lattice, in the DFT code (1 atoms): 4 s on 16 vCPUs (AMD EPYC).", "PBEsol single point, with a search for lower electronic states, in the DFT code, 2 runs (108 atoms): 319 to 565 s each on 8 vCPUs (AMD EPYC).", "RPBE stresses of the perfect crystal, for its lattice, in the DFT code (1 atoms): 5 s on 16 vCPUs (AMD EPYC).", "RPBE single point, with a search for lower electronic states, in the DFT code, 2 runs (108 atoms): 466 to 529 s each on 8 vCPUs (AMD EPYC).", "r²SCAN relaxation, 11 runs (273 to 274 atoms): 161 to 1,182 s each on 32 vCPUs (AMD EPYC, Intel Xeon).", "r²SCAN single point, with a search for lower electronic states, in the DFT code (273 atoms): 1,447 s on 32 vCPUs (Intel Xeon).", "r²SCAN relaxation, 11 runs (273 atoms): 15 to 25 s each on one H100.", "r²SCAN single point, with a search for lower electronic states, in the DFT code, 9 runs (273 atoms): 86 to 116 s each on one H100.", "PBEsol single point, with a search for lower electronic states, in the DFT code, 2 runs (273 atoms): 48 to 58 s each on one H100.", "PBEsol single point, with a search for lower electronic states, in the DFT code, 2 runs (273 atoms): 43 to 69 s each on one H200.", "RPBE single point, with a search for lower electronic states, in the DFT code, 2 runs (273 atoms): 48 to 99 s each on one H100.", "RPBE single point, with a search for lower electronic states, in the DFT code, 2 runs (273 atoms): 49 to 71 s each on one H200.", "r²SCAN relaxation (273 atoms): 20 s on one H200.", "r²SCAN single point, with a search for lower electronic states, in the DFT code (273 atoms): 140 s on one H200."]}